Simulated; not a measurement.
{"material": "R-3 ZnSnF₆(01-12) on Fm-3m K₂Pt(110)", "family": "junctions of semiconductors and insulators", "design": {"substrate": "K2Pt", "film": "ZnSnF6", "fit": 1}, "method": "One abrupt interface between two stoichiometric slabs in vacuum, at 0 K, with the film strained to the substrate. Indices are on the axes of each space group's standard setting. Each crystal was relaxed beforehand in r²SCAN+rVV10 in VASP. The learned potential PET-MAD ranked its faces and endings, and with D3 chose the arrangement, and but for magnetic metals and some other magnets set the film's thinning and inner displacements and each slab's far face, which DFT holds as they are. r²SCAN+rVV10 in our DFT code (PAW, 480 eV, dipole correction) relaxed up to 6 Å on each side of the interface, and the same atoms of each slab alone, for up to three pairs of endings. The values are those of the pair with the highest work of separation less the cost of its two cuts, which is the potential's less what the bare slabs gain in DFT. Band edges are those of the unstrained bulk crystals in HSE06, plus any spin–orbit shift from r²SCAN in VASP, lined up by the atoms' potentials in each slab's middle, and followed to the interface along any field there.", "check_against_measurements": {"summary": "The valence offsets were compared with published measurements on 103 pairs, whatever face was measured, and the conduction offsets on 40, many of them derived from measured gaps. They were 0.91 and 0.93 eV off (root mean square). Half of the valence offsets were within 0.38 eV, but 19 missed by over 1 eV, and the worst by 3.9 eV. Sorted afterwards, those with a face that is said to be made neutral by a partly filled plane, or with a warning of a field, did no better than predicting no change, and those with a gap of over 6 eV were about 1.2 eV off. The work and the dipole are unchecked. About a fifth of the library was added after this comparison: most of its magnets, ordered alloys and semimetals, every crystal of over 24 atoms, and those with Pr, Nd or a noble gas.", "properties": {"valence offset": {"bar": "missed, with a mean error in a change of 0.92 eV, against a bar of 0.35 and 1.76 for predicting no change", "least_change_taken_as_resolved": "0.95 eV"}, "conduction offset": {"bar": "missed, with a mean error in a change of 0.70 eV, against a bar of 0.35 and 1.42 for predicting no change", "least_change_taken_as_resolved": "0.95 eV"}}}, "known_limit": "Our DFT code often warns that a k-mesh, which is shifted off Γ, lacks the crystal's symmetry. For 107 bulk crystals with that warning, the HSE06 gaps were within 0.1 eV of VASP's. Its effect on the slabs is untested.", "warnings": ["Nothing tests how far the two crystals would react in time, or whether this interface could be grown. Other faces, endings or oxygen contents can give very different values."], "caution": "Some of these results are doubtful; see the notes after them.", "substrate": {"formula": "K2Pt", "space_group": "Fm-3m", "lattice_lengths_A": [7.495, 7.495, 7.495], "face": "(110)", "cells_in_the_ending": 1, "outer_planes_before_relaxing": "K₂Pt, K₂Pt at 2.6 Å", "on_the_relaxed_bare_face": "each element's outermost atom lies at a depth of 0.0 Å for K and 0.2 Å for Pt", "hse06_gap_eV": 1.82, "r2scan_rvv10_gap_without_spin_orbit_coupling_eV": 1.55, "spin_orbit_coupling_included": true, "bare_ionisation_energy_eV": 3.64, "bare_electron_affinity_eV": 1.82}, "film": {"formula": "ZnSnF6", "space_group": "R-3", "lattice_lengths_A": [5.0, 5.0, 13.991], "face": "(01-12)", "cells_in_the_ending": 1, "outer_planes_before_relaxing": "F, F₂ at 1.3 Å, ZnSn at 1.8 Å, F₂ at 2.4 Å (the cut goes through a plane of F₂, and leaves it partly filled, with F)", "on_the_relaxed_bare_face": "each element's outermost atom lies at a depth of 0.0 Å for F, 1.7 Å for Sn and 2.0 Å for Zn", "note": "The lattice lengths are the unstrained crystal's, and the bare levels the strained film's.", "hse06_gap_eV": 6.33, "r2scan_rvv10_gap_without_spin_orbit_coupling_eV": 4.55, "spin_orbit_coupling_included": true, "bare_ionisation_energy_eV": 12.03, "bare_electron_affinity_eV": 5.7}, "fit": "3 cells of ZnSnF₆(01-12) on 2 of K₂Pt(110), with [01-1-1] along [1-10], in 79.4 Å² and 174 atoms; the film is strained by −0.1% and −3.4% in the plane and +0.7% along its normal", "values": {"valence_offset_eV": -6.18, "conduction_offset_eV": -1.68, "work_of_separation_J_per_m2": 0.46, "shortest_distance_across_A": 2.51, "interface_dipole_eV": 2.21, "alignment": "staggered (type II), with the lower conduction edge in ZnSnF₆ and the higher valence edge in K₂Pt"}, "standard_errors": {"valence_offset_eV": 0.2, "conduction_offset_eV": 0.2, "interface_dipole_eV": 0.2}, "definitions": {"valence_offset_eV": "The film's valence edge less the substrate's.", "conduction_offset_eV": "The film's conduction edge less the substrate's.", "work_of_separation_J_per_m2": "The energy to part the interface into two relaxed slabs, with the film still strained.", "shortest_distance_across_A": "The shortest distance between an atom of the substrate and one of the film.", "interface_dipole_eV": "How far joining raises the film's levels against the substrate's, from where a common vacuum level puts them.", "standard_errors": "Rough allowances for tied endings, a field in a slab, charge in r²SCAN's bands or a semimetal's gap on the k-mesh. They aren't statistical, and leave out the method's own error."}, "search": ["the learned potential PET-MAD, with D3's dispersion, relaxed 32 placings, and has a work of separation of 1.02 J/m² for this one", "K₂Pt ends, before relaxing and in one cell of its face, in K₂Pt, K₂Pt at 2.6 Å", "ZnSnF₆ ends, before relaxing and in one cell of its face, in F, F₂ at 1.3 Å, ZnSn at 1.8 Å, F₂ at 2.4 Å (the cut goes through a plane of F₂, and leaves it partly filled, with F)"], "other_endings": [], "bonding": "shortest distance across 2.51 Å (F–K, the film's atom first); contacts within 1.17 times their covalent radii and 0.7 Å of both atoms' shortest: F–K 7.6 per nm² at 2.51–2.94 Å", "structure": {"cell_A": [[5.3, 0.0, 0.0], [0.0, 14.99, 0.0], [0.0, 0.0, 56.0]], "symbols": "K K Pt K K Pt K K Pt K K Pt K K Pt K K Pt K K Pt K K Pt K K Pt K K Pt K K Pt K K Pt K K Pt K K Pt K K Pt K K Pt K K Pt K K Pt F F F Zn Sn F F F F F F Zn Sn F F F F F F Zn Sn F F F F F F Zn Sn F F F F F F Zn Sn F F F F F F Zn Sn F F F F F F Zn Sn F F F F F F Zn Sn F F F F F F Zn Sn F F F F F F Zn Sn F F F F F F Zn Sn F F F F F F Zn Sn F F F F F F Zn Sn F F F F F F Zn Sn F F F F F F Zn Sn F F F", "substrate_atoms": 54, "positions_from_the_learned_potential_A": [[2.65, 1.77, 7.03], [2.65, 5.72, 7.03], [5.29, 14.99, 7.18], [0.0, 5.61, 9.71], [5.3, 1.88, 9.71], [2.64, 3.75, 9.61], [2.65, 1.87, 12.32], [2.65, 5.62, 12.32], [0.0, 0.0, 12.32], [0.0, 5.62, 14.97], [0.0, 1.87, 14.97], [2.65, 3.75, 14.97], [2.65, 1.87, 17.62], [2.65, 5.62, 17.62], [0.0, 0.0, 17.62], [0.0, 5.62, 20.27], [0.0, 1.87, 20.27], [2.65, 3.75, 20.27], [2.65, 1.87, 22.92], [2.65, 5.62, 22.92], [0.0, 0.0, 22.92], [0.01, 5.63, 25.7], [5.29, 2.0, 25.47], [2.65, 3.78, 25.5], [2.64, 1.78, 28.34], [2.71, 5.86, 28.98], [5.27, 0.06, 27.79], [2.65, 9.27, 7.03], [2.65, 13.22, 7.03], [5.29, 7.49, 7.18], [0.0, 13.11, 9.71], [5.3, 9.38, 9.71], [2.64, 11.24, 9.61], [2.65, 9.37, 12.32], [2.65, 13.12, 12.32], [0.0, 7.5, 12.32], [0.0, 13.12, 14.97], [0.0, 9.37, 14.97], [2.65, 11.24, 14.97], [2.65, 9.37, 17.62], [2.65, 13.12, 17.62], [0.0, 7.5, 17.62], [0.0, 13.12, 20.27], [0.0, 9.37, 20.27], [2.65, 11.24, 20.27], [2.65, 9.37, 22.92], [2.65, 13.12, 22.92], [0.0, 7.5, 22.92], [0.0, 13.06, 25.46], [0.02, 9.38, 25.58], [2.66, 11.24, 25.52], [2.71, 9.47, 28.54], [2.63, 13.31, 28.07], [0.06, 7.59, 28.01], [5.1, 4.39, 48.97], [3.19, 2.69, 47.77], [0.55, 1.96, 47.72], [2.18, 6.17, 47.04], [4.86, 3.63, 47.25], [3.84, 5.24, 46.64], [1.26, 4.48, 46.61], [4.63, 2.96, 45.38], [1.97, 1.93, 45.22], [0.04, 5.3, 44.01], [2.69, 4.52, 44.0], [4.37, 3.64, 43.43], [1.72, 6.14, 43.43], [0.77, 2.77, 42.87], [3.4, 1.99, 42.86], [1.49, 5.41, 41.61], [4.16, 4.37, 41.55], [2.25, 2.79, 40.3], [4.88, 2.01, 40.28], [1.28, 6.14, 39.73], [3.93, 3.64, 39.73], [2.97, 5.27, 39.17], [0.31, 4.49, 39.15], [3.69, 2.91, 37.9], [1.06, 1.87, 37.84], [4.45, 5.29, 36.59], [1.78, 4.5, 36.58], [3.48, 3.62, 36.06], [0.83, 6.14, 36.06], [5.12, 2.72, 35.37], [2.47, 2.01, 35.36], [0.6, 5.31, 34.24], [3.24, 4.34, 34.03], [1.24, 2.81, 32.59], [3.95, 2.09, 32.44], [0.32, 1.06, 32.44], [2.93, 3.77, 32.19], [1.9, 5.42, 31.72], [4.56, 4.76, 31.58], [2.7, 3.37, 30.28], [5.1, 9.38, 48.97], [3.19, 7.68, 47.77], [0.55, 6.96, 47.72], [2.18, 11.16, 47.04], [4.86, 8.63, 47.25], [3.84, 10.23, 46.64], [1.26, 9.48, 46.61], [4.63, 7.96, 45.38], [1.97, 6.93, 45.22], [0.04, 10.3, 44.01], [2.69, 9.51, 44.0], [4.37, 8.64, 43.43], [1.72, 11.13, 43.43], [0.77, 7.77, 42.87], [3.4, 6.99, 42.86], [1.49, 10.41, 41.61], [4.16, 9.36, 41.55], [2.25, 7.79, 40.3], [4.88, 7.0, 40.28], [1.28, 11.13, 39.73], [3.93, 8.64, 39.73], [2.97, 10.27, 39.17], [0.31, 9.49, 39.15], [3.69, 7.91, 37.9], [1.06, 6.86, 37.84], [4.45, 10.28, 36.59], [1.78, 9.5, 36.58], [3.48, 8.62, 36.07], [0.83, 11.14, 36.06], [5.12, 7.71, 35.38], [2.47, 7.01, 35.37], [0.61, 10.31, 34.24], [3.22, 9.44, 34.12], [1.16, 7.9, 32.84], [3.87, 7.07, 32.85], [0.27, 6.17, 32.55], [2.89, 8.72, 32.34], [1.87, 10.3, 31.65], [4.52, 9.65, 31.63], [2.69, 7.94, 30.57], [5.1, 14.38, 48.97], [3.19, 12.68, 47.77], [0.55, 11.96, 47.72], [2.18, 1.17, 47.04], [4.86, 13.62, 47.25], [3.84, 0.24, 46.64], [1.26, 14.48, 46.61], [4.63, 12.96, 45.38], [1.97, 11.93, 45.22], [0.04, 0.3, 44.01], [2.69, 14.51, 44.0], [4.37, 13.63, 43.43], [1.72, 1.14, 43.43], [0.77, 12.77, 42.87], [3.4, 11.99, 42.86], [1.49, 0.41, 41.61], [4.16, 14.36, 41.55], [2.25, 12.78, 40.3], [4.88, 12.0, 40.28], [1.28, 1.14, 39.73], [3.93, 13.63, 39.73], [2.97, 0.28, 39.17], [0.31, 14.49, 39.15], [3.69, 12.91, 37.9], [1.06, 11.86, 37.84], [4.45, 0.29, 36.59], [1.78, 14.5, 36.58], [3.48, 13.62, 36.06], [0.83, 1.15, 36.06], [5.13, 12.71, 35.38], [2.47, 12.01, 35.38], [0.57, 0.37, 34.21], [3.19, 14.38, 34.05], [1.18, 12.82, 32.75], [3.89, 12.0, 32.83], [0.27, 11.09, 32.52], [2.92, 13.64, 32.26], [1.93, 0.27, 31.6], [4.58, 14.56, 31.64], [2.77, 12.81, 30.5]], "relaxed_positions_A": [[2.65, 1.77, 7.03], [2.65, 5.72, 7.03], [5.29, 14.99, 7.18], [0.0, 5.61, 9.71], [5.3, 1.88, 9.71], [2.64, 3.75, 9.61], [2.65, 1.87, 12.32], [2.65, 5.62, 12.32], [0.0, 0.0, 12.32], [0.0, 5.62, 14.97], [0.0, 1.87, 14.97], [2.65, 3.75, 14.97], [2.65, 1.87, 17.62], [2.65, 5.62, 17.62], [0.0, 0.0, 17.62], [0.0, 5.62, 20.27], [0.0, 1.87, 20.27], [2.65, 3.75, 20.27], [2.65, 1.87, 22.92], [2.65, 5.62, 22.92], [0.0, 0.0, 22.92], [0.0, 5.66, 25.7], [5.3, 1.95, 25.51], [2.65, 3.8, 25.62], [2.63, 1.83, 28.23], [2.68, 5.76, 28.86], [5.28, 0.06, 28.04], [2.65, 9.27, 7.03], [2.65, 13.22, 7.03], [5.29, 7.49, 7.18], [0.0, 13.11, 9.71], [5.3, 9.38, 9.71], [2.64, 11.24, 9.61], [2.65, 9.37, 12.32], [2.65, 13.12, 12.32], [0.0, 7.5, 12.32], [0.0, 13.12, 14.97], [0.0, 9.37, 14.97], [2.65, 11.24, 14.97], [2.65, 9.37, 17.62], [2.65, 13.12, 17.62], [0.0, 7.5, 17.62], [0.0, 13.12, 20.27], [0.0, 9.37, 20.27], [2.65, 11.24, 20.27], [2.65, 9.37, 22.92], [2.65, 13.12, 22.92], [0.0, 7.5, 22.92], [-0.01, 13.09, 25.5], [0.0, 9.35, 25.6], [2.65, 11.22, 25.59], [2.67, 9.44, 28.42], [2.62, 13.31, 28.04], [0.03, 7.55, 28.23], [5.08, 4.4, 48.94], [3.17, 2.7, 47.74], [0.54, 1.98, 47.68], [2.17, 6.18, 47.0], [4.85, 3.64, 47.21], [3.82, 5.25, 46.61], [1.24, 4.5, 46.57], [4.61, 2.98, 45.35], [1.96, 1.94, 45.18], [0.02, 5.31, 43.97], [2.67, 4.53, 43.97], [4.36, 3.65, 43.4], [1.71, 6.15, 43.4], [0.75, 2.79, 42.84], [3.39, 2.01, 42.82], [1.47, 5.42, 41.57], [4.15, 4.38, 41.52], [2.23, 2.8, 40.26], [4.86, 2.02, 40.25], [1.26, 6.15, 39.69], [3.91, 3.65, 39.69], [2.96, 5.28, 39.13], [0.29, 4.5, 39.12], [3.68, 2.92, 37.87], [1.05, 1.88, 37.81], [4.43, 5.3, 36.56], [1.77, 4.52, 36.54], [3.46, 3.65, 35.97], [0.81, 6.15, 36.0], [5.14, 2.77, 35.38], [2.48, 2.0, 35.37], [0.57, 5.37, 34.19], [3.22, 4.33, 34.02], [1.24, 2.81, 32.6], [3.95, 2.07, 32.48], [0.32, 1.07, 32.34], [2.94, 3.75, 32.15], [1.94, 5.43, 31.68], [4.59, 4.72, 31.56], [2.69, 3.32, 30.26], [5.08, 9.4, 48.94], [3.17, 7.7, 47.74], [0.54, 6.97, 47.68], [2.17, 11.18, 47.0], [4.85, 8.64, 47.21], [3.82, 10.24, 46.61], [1.24, 9.49, 46.57], [4.61, 7.97, 45.35], [1.96, 6.94, 45.18], [0.02, 10.31, 43.97], [2.67, 9.53, 43.97], [4.36, 8.65, 43.4], [1.71, 11.15, 43.4], [0.75, 7.78, 42.84], [3.39, 7.0, 42.82], [1.47, 10.42, 41.57], [4.15, 9.37, 41.52], [2.23, 7.8, 40.26], [4.86, 7.01, 40.25], [1.26, 11.15, 39.69], [3.91, 8.65, 39.69], [2.96, 10.28, 39.13], [0.29, 9.5, 39.12], [3.68, 7.92, 37.87], [1.05, 6.88, 37.81], [4.43, 10.3, 36.56], [1.77, 9.51, 36.54], [3.46, 8.65, 35.98], [0.81, 11.15, 36.01], [5.14, 7.76, 35.4], [2.48, 7.0, 35.38], [0.58, 10.33, 34.22], [3.21, 9.41, 34.06], [1.19, 7.9, 32.83], [3.9, 7.08, 32.82], [0.29, 6.2, 32.42], [2.91, 8.7, 32.25], [1.88, 10.31, 31.62], [4.54, 9.65, 31.59], [2.68, 7.9, 30.5], [5.08, 14.39, 48.94], [3.17, 12.69, 47.74], [0.54, 11.97, 47.68], [2.17, 1.18, 47.0], [4.85, 13.64, 47.21], [3.82, 0.25, 46.61], [1.24, 14.49, 46.57], [4.61, 12.97, 45.35], [1.96, 11.94, 45.18], [0.02, 0.32, 43.97], [2.67, 14.52, 43.97], [4.36, 13.65, 43.4], [1.71, 1.15, 43.4], [0.75, 12.78, 42.84], [3.39, 12.0, 42.82], [1.47, 0.42, 41.57], [4.15, 14.37, 41.52], [2.23, 12.79, 40.26], [4.86, 12.01, 40.25], [1.26, 1.15, 39.69], [3.91, 13.65, 39.69], [2.96, 0.29, 39.13], [0.29, 14.5, 39.12], [3.68, 12.92, 37.87], [1.05, 11.87, 37.81], [4.43, 0.3, 36.56], [1.77, 14.51, 36.54], [3.46, 13.65, 35.96], [0.81, 1.16, 36.0], [5.14, 12.75, 35.39], [2.48, 12.0, 35.39], [0.55, 0.4, 34.18], [3.17, 14.36, 34.03], [1.21, 12.81, 32.76], [3.91, 12.01, 32.83], [0.28, 11.09, 32.46], [2.94, 13.63, 32.2], [1.96, 0.27, 31.59], [4.61, 14.52, 31.63], [2.76, 12.76, 30.48]], "largest_force_eV_per_A": 0.056}, "notes_on_the_results": {"warnings": ["The slab of K₂Pt carries a field, by which its levels are put 0.20 eV higher at the interface than in its middle. The values are less sure for that.", "The slab of ZnSnF₆ carries a field, by which its levels are put 0.20 eV lower at the interface than in its middle. The values are less sure for that.", "ZnSnF₆'s bare levels, and so the dipole, are those of its partly filled plane, and may be far from a real surface's. So may the line-up, where the crystals hardly bond.", "In r²SCAN's narrower gaps the two crystals' bands overlap, so charge that passes between them may make the offsets too small."]}, "run_times": ["structure search with the learned potential PET-MAD and D3 (174 atoms): 636 s on 16 vCPUs (AMD EPYC).", "r²SCAN+rVV10 potentials and edges of a bulk crystal in our DFT code, 2 runs (3 to 8 atoms): 4 to 7 s each on 16 vCPUs (AMD EPYC).", "HSE06 band edges of a bulk crystal in our DFT code, 2 runs (3 to 8 atoms): 7 to 13 s each on 16 vCPUs (AMD EPYC).", "r²SCAN+rVV10 relaxation of a slab in our DFT code, 3 runs (54 to 174 atoms): 101 to 2,083 s each on 16 vCPUs (Intel Xeon).", "r²SCAN+rVV10 single point of a slab in our DFT code, 3 runs (54 to 174 atoms): 56 to 245 s each on 16 vCPUs (Intel Xeon)."]}